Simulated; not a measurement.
{"title": "Electromigration barriers: the Al antisite with a vacancy in Ni5Al3", "crystal": {"formula": "Ni5Al3", "structure": "space group Cmmm", "space group": "Cmmm (65)", "r²SCAN conventional cell's edges in Å, and its angles": [6.577, 7.402, 3.728, 90.0, 90.0, 90.0]}, "method": "Plane-wave PAW DFT in our DFT code, in a periodic cell of 128 sites, at the perfect crystal's lattice at 0 K, with no spin–orbit coupling or zero-point energy. The learned potential PET-MAD proposed the starting structures, and gives none of the values. Structures and vibrations are r²SCAN's, without spin, with 0.25 eV of Gaussian smearing and k-points about 0.25 Å⁻¹ apart. Energies are single points on an interpolated mesh that is three times as fine, extrapolated from 0.15 eV of smearing to none, each with a search for lower electronic and magnetic states at 0.32 Å⁻¹. PBEsol and RPBE take those structures, scaled to their own volumes of the crystal. The smooth cutoff's middle is 480 eV in r²SCAN and 360 eV in the others. Each energy is corrected to zero pressure, by r²SCAN's stress and bulk modulus. The vibrations of form 2, form 3, form 4 and the saddle of hop 4 were run separately, in 50 minutes on an H100, and aren't among its listed runs.", "lab_check": "This method missed its lab check. The main method differed from the measured values of 12 energies of vacancies' formation and migration by 12% on average; 5 elements' activation energies of self-diffusion by 3% on average; 5 elements' diffusion coefficients at high temperatures by a factor of 6.9 on average (all too low); 7 tracers' activation energies in compounds by 27% on average (5 too high); and 4 tracers' diffusion coefficients in compounds by a factor of 110 on average (all too low). Those are in Al, Co, Cu, Mo, MoSi2, Ni2Si, Ni3Al, NiAl, TiAl and W, and we found no firm value for Ru, Rh or Ir. Only the compounds' tracers were outside our limits. Compounds were taken as exactly stoichiometric, though a slight excess of one element can move their energies by more than these misses.", "our_tests": "In r²SCAN, in five or six crystals of high symmetry, cells of over twice the size moved 24 single defects' formation energies by 2% on average (0.13 eV at most), and 10 vacancies' barriers by 2% (0.08 eV). One of those cells' 9 searches for an interstitial missed its lowest form, by 0.2 eV. Denser k-points moved such energies by under 1% on average, and prefactors by up to threefold. A second search, on another potential, repeated 20 of 20 defects' barriers, and VASP's single points differed on 13 by under 1% on average (0.04 eV at most). A search can still miss a lower form or route. ", "about": "As this defect travels it carries 1 Al atom with it and 2 Ni atoms the other way. A migration barrier is the highest saddle of the lowest route found on which the defect advances without end, over the lowest form that has the same atoms, which needn't lie on that route. How much it carries depends on its number too, so the activation energy adds its formation energy, with atoms taken from or given to the bulk. That is an effective energy at 300 °C, with the chemical potentials that the bulk's single defects set at the exact composition. Rates are from classical harmonic transition-state theory, with the forms in equilibrium with each other, and are poor for barriers under about 0.15 eV. All methods use r²SCAN's vibrations of all the free atoms, in which any mode under 1.0 THz counts as that, but for a saddle's unstable one. Diffusion is that of a walk on the listed hops. A hop with no prefactor of its own takes that of r²SCAN's limiting one, and a form with no vibrations of its own takes the entropy of r²SCAN's lowest. The walk's count of parallel paths can be threefold off. The temperatures stand for a working chip, an accelerated test and the hottest step in making its wiring, at zero pressure. The current's force isn't calculated here. Lengths are in Å, volumes in Å³, charges in e and moments in μB. Bader charges are rough, and are left out where the program found their basins unstable.", "search": {"about": "The potential tried hops of near atoms of either element into an empty site, and of two in a chain where one alone fell back. The defect had to stay within about 5 Å across, with at most three further misplaced atoms or empty sites. It sought no saddle over 7 eV. r²SCAN screened the likely hops by single points, and refined the lowest routes by climbing-image elastic bands.", "on the potential": {"forms": 476, "elastic bands": 683}, "in r²SCAN": {"single points": 57, "relaxations": 10, "elastic bands": 7}}, "effective formation energy of its lowest form, eV": {"r²SCAN": 1.44, "PBEsol": 1.38, "RPBE": 1.3, "spread": "0.15 eV, or 11% of their mean size"}, "binding energy of form 1 against its parts far apart (Ni vacancy and Al on Ni's site), in eV, positive if bound": {"r²SCAN": 0.06, "PBEsol": 0.06, "RPBE": 0.05}, "supercell": [[-6.5772, 7.4016, -7.4559], [-6.5772, -7.4016, 7.4559], [6.5772, 7.4016, 7.4559]], "perfect crystal, in r²SCAN": {"Al": {"mean Bader charge": 2.01, "mean Bader volume": 5.2}, "Ni": {"mean Bader charge": -1.2, "mean Bader volume": 15.06}}, "forms, with energies over each method's lowest": [{"form": 1, "energy, eV": {"r²SCAN": 0.0, "PBEsol": 0.0, "RPBE": 0.0}, "in r²SCAN": {"parts": [{"part": "Ni vacancy", "site's multiplicity and symmetry": "4, 2mm", "neighbours": {"Al": "1 at 2.17, 1 at 2.21, 2 at 2.27, 1 at 2.42, 1 at 2.53", "Ni": "2 at 2.56, 1 at 2.73, 3 at 2.75, 1 at 2.88"}, "neighbours in the perfect cell": {"Al": "2 at 2.38, 2 at 2.44, 2 at 2.54", "Ni": "2 at 2.60, 4 at 2.63, 1 at 2.95"}, "neighbours' mean Bader charges": {"Al": 1.93, "Ni": -1.45}}, {"part": "Al on Ni's site", "site's multiplicity and symmetry": "2, mmm", "neighbours": {"Ni": "1 at 2.39, 3 at 2.42, 2 at 2.57, 2 at 2.60", "Al": "4 at 2.63"}, "Bader charge": 1.95, "Bader volume": 5.3}], "the parts' distances from each other, from an antisite's lattice site": [4.4], "structure": {"elements, in order": "Al49Ni78", "positions": [[-3.3606, -0.0313, -0.0177], [3.2305, 5.3182, 9.2851], [-3.3084, 2.0388, 1.8331], [-3.2965, -0.0233, 3.7175], [-3.2914, -2.0696, 5.5986], [-3.1117, 2.1301, 5.598], [-6.5769, -3.7344, 3.7558], [0.0115, 1.6099, 13.055], [-6.564, -1.6366, 5.603], [0.0016, 3.685, -0.0021], [-0.0142, 1.615, 1.8451], [-0.0112, 5.76, 1.8399], [-0.1864, 3.6628, 3.79], [-0.0538, 1.6017, 5.5758], [-0.0739, 5.6788, 5.4979], [-0.1974, 3.6586, 7.3514], [-0.0136, 1.6138, 9.3448], [-6.5913, -1.7161, 1.9775], [-3.2938, -0.0219, 7.4686], [-3.3129, -2.0873, 9.3385], [-3.2745, 2.0418, 9.3331], [3.2604, 7.3707, 3.7421], [3.2296, 5.331, 5.6019], [-3.3174, 2.0458, -1.8539], [-6.5737, 3.7357, -3.7627], [-0.0082, 9.1401, 5.4862], [-6.5868, 5.7692, -1.8784], [-6.5734, 3.7457, 0.0051], [-6.5481, 1.7429, 1.9911], [-6.5538, 5.7633, 1.8969], [-9.8126, 0.0204, 0.0145], [-3.2458, 5.3645, 9.3306], [-9.8618, 2.0818, 1.8775], [-3.3019, 7.4324, -3.7123], [-3.2897, 5.3503, -1.8574], [-3.319, 9.4745, -1.8576], [-3.3074, 7.4332, -0.0151], [-3.2806, 5.3589, 1.8371], [-3.3181, 9.4876, 1.8334], [-3.278, 7.4238, 3.7141], [-3.0998, 5.2873, 5.6026], [-9.8399, 2.0644, -1.8541], [-6.5346, 3.7364, 3.7759], [-6.5463, 1.6654, 5.6023], [-6.5449, 5.7636, 5.6008], [0.0411, 11.1166, -0.0184], [0.0242, 9.0667, 1.8334], [-6.5558, 5.7624, -5.6196], [-6.5725, 0.0243, 0.0116], [-5.0157, 1.8669, -0.0023], [1.4793, 5.503, 7.4373], [-4.8138, -0.0083, 1.8804], [-1.8423, -0.0544, 1.8089], [-6.5559, 0.0226, 3.7663], [-4.861, 1.8732, 3.7729], [-4.9306, -1.8607, 3.7463], [-4.7394, 0.014, 5.6004], [-1.8313, -0.0188, 5.59], [-3.277, 3.7003, -3.7211], [-8.2284, -1.8355, 3.7686], [-1.6587, 1.8182, 11.2116], [-8.0653, -3.7153, 5.6037], [-5.0932, -3.7165, 5.6027], [-3.2975, 3.6929, -0.0078], [-1.6433, 5.5633, -0.0146], [-1.6551, 1.8192, -0.0151], [-1.4905, 3.6854, 1.8292], [1.4279, 3.6854, 1.9051], [-3.2079, 3.7028, 3.7086], [-1.6498, 5.6217, 3.6428], [-1.6644, 1.759, 3.6514], [1.4099, 3.6759, 5.5763], [-3.1899, 3.7079, 7.4786], [-1.5583, 5.6244, 7.5259], [-1.644, 1.7531, 7.5183], [-1.4692, 3.6768, 9.3508], [1.4069, 3.6761, 9.274], [0.0196, 7.4247, -0.0098], [-4.8699, 1.8747, 7.4363], [-4.9373, -1.8628, 7.462], [-4.768, -0.0092, 9.3182], [-1.8218, -0.0545, 9.3619], [-0.0051, 7.4277, 3.6869], [1.6612, 9.2613, 3.7068], [1.5878, 5.5206, 3.7218], [1.7292, 7.394, 5.5674], [4.7493, 7.3771, 5.6047], [-3.3056, -3.7019, 3.7153], [-1.6677, -1.8577, 3.6985], [-1.6573, 9.2763, 3.6866], [-8.0494, 3.7238, -1.8747], [-5.105, 3.7233, -1.8756], [-3.2853, -3.7096, 7.4679], [-1.6535, -1.8536, 7.4715], [-8.1342, 1.8794, 0.0165], [-8.0377, 3.7231, 1.8948], [-5.0889, 3.7245, 1.8702], [0.0176, -0.0226, -0.0084], [-4.9263, -5.5605, 7.4623], [-4.8599, 5.5478, 7.4409], [-11.3224, 0.0092, 1.8564], [-8.3383, 0.0557, 1.9296], [-0.005, -0.029, 3.7012], [1.5965, 1.8626, 3.7296], [-4.9077, 5.5588, -3.739], [-4.7851, 7.4039, -1.8671], [-1.8032, 7.4248, -1.8552], [-0.0018, -0.0307, 7.4698], [1.5769, 1.865, 7.4376], [-4.9216, 5.5612, -0.0037], [-4.7599, 7.4116, 1.861], [-1.8131, 7.453, 1.8152], [0.0183, -0.023, 11.2044], [1.653, 1.8419, 11.1904], [-4.8567, 5.5485, 3.7583], [-4.7147, 7.3901, 5.6058], [-1.7701, 7.4218, 5.5699], [3.2705, 3.7005, 3.7451], [-1.6534, -1.865, 11.2179], [-8.2235, 1.8812, 3.7704], [-8.0671, 3.7132, 5.6027], [-4.9782, 3.7156, 5.604], [3.2517, 3.7079, 7.4384], [4.926, 5.5353, 7.4337], [-1.6395, 9.2844, -0.0196], [-1.4825, 11.1167, 1.8322], [1.5091, 11.1174, 1.8569]]}}}, {"form": 2, "energy, eV": {"r²SCAN": 0.06, "PBEsol": 0.05, "RPBE": 0.05}, "in r²SCAN": {"parts": [{"part": "Ni vacancy", "site's multiplicity and symmetry": "4, 2mm"}, {"part": "Al on Ni's site", "site's multiplicity and symmetry": "2, mmm"}], "the parts' distances from each other, from an antisite's lattice site": [2.6], "its vibrations' entropy over form 1's, with thermal expansion, in k": -0.1, "its share of these defects at 300 °C": 0.11}}, {"form": 3, "energy, eV": {"r²SCAN": 0.1, "PBEsol": 0.11, "RPBE": 0.09}, "in r²SCAN": {"parts": [{"part": "Ni vacancy", "site's multiplicity and symmetry": "4, ..2/m"}, {"part": "Al on Ni's site", "site's multiplicity and symmetry": "2, mmm"}], "the parts' distances from each other, from an antisite's lattice site": [2.48], "its vibrations' entropy over form 1's, with thermal expansion, in k": -0.1, "its share of these defects at 300 °C": 0.05}}, {"form": 4, "energy, eV": {"r²SCAN": 0.14, "PBEsol": 0.15, "RPBE": 0.12}, "in r²SCAN": {"parts": [{"part": "Ni vacancy", "site's multiplicity and symmetry": "4, ..2/m"}, {"part": "Al on Ni's site", "site's multiplicity and symmetry": "2, mmm"}], "the parts' distances from each other, from an antisite's lattice site": [4.47], "its vibrations' entropy over form 1's, with thermal expansion, in k": 0.1, "its share of these defects at 300 °C": 0.05}}, {"form": 5, "energy, eV": {"r²SCAN": 0.15, "PBEsol": 0.15, "RPBE": 0.13}, "in r²SCAN": {"parts": [{"part": "Ni vacancy", "site's multiplicity and symmetry": "4, 2mm"}, {"part": "Al on Ni's site", "site's multiplicity and symmetry": "2, mmm"}], "the parts' distances from each other, from an antisite's lattice site": [5.11]}}, {"form": 6, "energy, eV": {"r²SCAN": 0.43, "PBEsol": 0.51, "RPBE": 0.4}, "in r²SCAN": {"parts": [{"part": "Ni vacancy", "site's multiplicity and symmetry": "2, mmm"}, {"part": "Al on Ni's site", "site's multiplicity and symmetry": "2, mmm"}], "the parts' distances from each other, from an antisite's lattice site": [3.73]}}, {"form": 7, "energy, eV": {"r²SCAN": 0.52, "PBEsol": 0.65, "RPBE": 0.49}, "in r²SCAN": {"parts": [{"part": "Al vacancy", "site's multiplicity and symmetry": "4, m2m"}, {"part": "Al on Ni's site", "site's multiplicity and symmetry": "2, mmm"}, {"part": "Al on Ni's site", "site's multiplicity and symmetry": "2, mmm"}], "the parts' distances from each other, from an antisite's lattice site": [2.48, 2.48, 3.73]}}, {"form": 8, "energy, eV": {"r²SCAN": 1.15, "PBEsol": 1.1, "RPBE": 0.98}, "in r²SCAN": {"parts": [{"part": "Ni vacancy", "site's multiplicity and symmetry": "4, ..2/m"}, {"part": "Al on Ni's site", "site's multiplicity and symmetry": "4, ..2/m"}], "the parts' distances from each other, from an antisite's lattice site": [3.73]}}, {"form": 9, "energy, eV": {"r²SCAN": 1.25, "PBEsol": 1.27, "RPBE": 1.1}, "in r²SCAN": {"parts": [{"part": "Ni vacancy", "site's multiplicity and symmetry": "2, mmm"}, {"part": "Al on Ni's site", "site's multiplicity and symmetry": "4, ..2/m"}], "the parts' distances from each other, from an antisite's lattice site": [4.47]}}, {"form": 10, "energy, eV": {"r²SCAN": 1.36, "PBEsol": 1.43, "RPBE": 1.22}, "in r²SCAN": {"parts": [{"part": "Al vacancy", "site's multiplicity and symmetry": "4, m2m"}, {"part": "Al on Ni's site", "site's multiplicity and symmetry": "4, ..2/m"}, {"part": "Al on Ni's site", "site's multiplicity and symmetry": "2, mmm"}], "the parts' distances from each other, from an antisite's lattice site": [2.49, 2.48, 4.47]}}], "hops, with energies likewise": [{"hop": 1, "from form": 6, "to form": 7, "moves": ["Al goes 2.24 Å along about ⟨012⟩, from Al's site to Ni's site"], "saddle, eV": {"r²SCAN": 1.18, "PBEsol": 1.19, "RPBE": 1.03}}, {"hop": 2, "from form": 10, "to form": 4, "moves": ["Al goes 1.94 Å along about ⟨102⟩, from Ni's site to Al's site"], "saddle, eV": {"r²SCAN": 1.4, "PBEsol": 1.41, "RPBE": 1.23}}, {"hop": 3, "from form": 4, "to form": 6, "moves": ["Ni goes 2.42 Å along about ⟨110⟩, from Ni's site to Ni's site"], "saddle, eV": {"r²SCAN": 1.57, "PBEsol": 1.54, "RPBE": 1.32}}, {"hop": 4, "from form": 2, "to form": 6, "moves": ["Ni goes 2.55 Å along about ⟨10-2⟩, from Ni's site to Ni's site"], "saddle, eV": {"r²SCAN": 1.77, "PBEsol": 1.74, "RPBE": 1.52}, "r²SCAN Vineyard prefactor from form 1, THz": 8.4}, {"hop": 5, "from form": 9, "to form": 10, "moves": ["Al goes 2.11 Å along about ⟨01-2⟩, from Al's site to Ni's site"], "saddle, eV": {"r²SCAN": 1.91, "PBEsol": 1.85, "RPBE": 1.65}}, {"hop": 6, "from form": 2, "to form": 3, "moves": ["Ni goes 2.82 Å along about ⟨01-2⟩, from Ni's site to Ni's site"], "saddle, eV": {"r²SCAN": 2.02, "PBEsol": 1.91, "RPBE": 1.69}, "r²SCAN Vineyard prefactor from form 1, THz": 12.0}, {"hop": 7, "from form": 8, "to form": 9, "moves": ["Ni goes 2.4 Å along about ⟨110⟩, from Ni's site to Ni's site"], "saddle, eV": {"r²SCAN": 2.36, "PBEsol": 2.26, "RPBE": 1.98}, "r²SCAN Vineyard prefactor from form 1, THz": 20.0}], "directions": {"along a": {"the hops in one period of r²SCAN's route, each in some orientation and sense": [7, 5, 2, 3, 3, 2, 5, 7], "limiting hop": {"r²SCAN": 7, "PBEsol": 7, "RPBE": 7}, "migration barrier, eV": {"r²SCAN": 2.36, "PBEsol": 2.26, "RPBE": 1.98, "spread": "0.37 eV, or 17% of their mean size"}, "form 1 isn't on this route, whose barrier from its own lowest form is, in eV": {"r²SCAN": 2.22, "PBEsol": 2.11, "RPBE": 1.86}, "activation energy, with its formation, eV": {"r²SCAN": 3.8, "PBEsol": 3.64, "RPBE": 3.28, "spread": "0.52 eV, or 14% of their mean size"}, "r²SCAN migration volume": 4.1, "rates": {"r²SCAN unstable mode, i THz": 3.9, "r²SCAN Vineyard prefactor from form 1, in the fixed cell, THz": 20.0, "prefactor with thermal expansion, as used, THz": 140.0, "log10 of the passages over one such saddle each way, per second, over the number of defects in the lowest form": {"100 °C": {"r²SCAN": -17.6, "PBEsol": -16.4, "RPBE": -12.6, "spread": 5.0}, "300 °C": {"r²SCAN": -6.6, "PBEsol": -5.7, "RPBE": -3.3, "spread": 3.3}, "400 °C": {"r²SCAN": -3.5, "PBEsol": -2.8, "RPBE": -0.7, "spread": 2.8}}}, "log10 of the defect's own diffusion coefficient at 300 °C, in cm²/s": {"r²SCAN": -22.2, "PBEsol": -21.4, "RPBE": -19.0}, "limiting saddle, in r²SCAN": {"moving atoms": [{"element": "Ni", "off the straight line": 0.09, "neighbours": {"Al": "1 at 2.31, 1 at 2.33, 1 at 2.46, 1 at 2.72", "Ni": "1 at 2.42, 1 at 2.43, 2 at 2.70"}}], "structure": {"elements, in order": "Al49Ni78", "positions": [[-3.0907, -0.0779, -0.068], [3.292, 5.3596, 9.3073], [-3.2402, 2.053, 1.9588], [-3.3268, 0.0259, 3.7381], [-3.2964, -2.0434, 5.6015], [-3.3561, 2.0407, 5.5752], [-6.5469, -3.6269, 3.7159], [0.0172, 1.6751, 13.0507], [-6.5679, -1.5465, 5.5787], [0.0036, 3.7363, 0.0167], [-0.0063, 1.6448, 1.8714], [-0.0135, 5.7549, 1.8861], [-0.0074, 3.7125, 3.7401], [0.0049, 1.6473, 5.606], [-0.0087, 5.7826, 5.5724], [0.0011, 3.7468, 7.4377], [0.0254, 1.6758, 9.2914], [-6.5464, -1.5033, 1.8788], [-3.2308, 0.0155, 7.5259], [-3.2604, -2.0801, 9.3489], [-3.2478, 2.0759, 9.3483], [3.3301, 7.387, 3.719], [3.3357, 5.3168, 5.564], [-3.1429, 2.077, -1.9664], [-6.5877, 3.6999, -3.7343], [-0.1202, 9.0283, 5.496], [-6.597, 5.767, -1.8748], [-6.7217, 3.7439, -0.0364], [-6.7276, 1.5983, 1.8122], [-6.5538, 5.7164, 1.8638], [-9.9232, -0.006, -0.0126], [-3.298, 5.3474, 9.3266], [-9.8514, 2.0625, 1.8852], [-3.2917, 7.4039, -3.717], [-3.2992, 5.3249, -1.8724], [-3.2833, 9.4624, -1.867], [-3.3372, 7.3847, 0.0088], [-3.3454, 5.2921, 1.8568], [-3.3439, 9.4747, 1.8595], [-3.3443, 7.3817, 3.7175], [-3.3231, 5.3304, 5.6017], [-9.9187, 2.0743, -1.8835], [-6.3932, 3.4911, 3.736], [-6.5853, 1.6017, 5.7135], [-6.5502, 5.719, 5.5858], [-0.0077, 11.0632, 0.0431], [-0.0177, 9.0275, 1.8862], [-6.5839, 5.7675, -5.5746], [-4.9025, 1.8328, -0.0533], [-6.5864, 0.048, -0.0474], [1.6547, 5.5738, 7.3936], [-4.6431, 0.0195, 1.6671], [-1.8192, 0.0071, 1.8976], [-5.6316, 0.8764, 3.7163], [-4.9747, -1.7391, 3.7285], [-4.7011, -0.046, 5.7498], [-1.8286, 0.0241, 5.5964], [-3.2709, 3.7185, -3.7367], [-8.1849, -1.7986, 3.7251], [-1.5615, 1.8776, 11.1463], [-8.0062, -3.6408, 5.5848], [-5.1185, -3.6514, 5.6061], [-3.2843, 3.6431, -0.0154], [-1.671, 5.5543, 0.0133], [-1.6141, 1.8683, -0.0048], [-1.4861, 3.7065, 1.8776], [1.4783, 3.6962, 1.8826], [-3.3699, 3.6619, 3.7421], [-1.685, 5.5366, 3.7275], [-1.6348, 1.8602, 3.7649], [-1.5132, 3.6962, 5.5917], [1.4879, 3.7127, 5.5785], [-3.287, 3.7021, 7.47], [-1.6517, 5.5667, 7.4459], [-1.6337, 1.8737, 7.4593], [-1.4501, 3.756, 9.3129], [1.4658, 3.7663, 9.2983], [-0.0094, 7.3843, 0.0476], [-4.9054, 1.8358, 7.5163], [-4.9121, -1.8507, 7.5171], [-4.7632, -0.0024, 9.3504], [-1.7524, -0.0027, 9.3442], [-0.019, 7.3921, 3.7194], [1.6539, 9.2447, 3.7372], [1.6567, 5.5514, 3.7329], [1.8521, 7.4511, 5.5972], [4.84, 7.3856, 5.526], [-3.3421, -3.6613, 3.719], [-1.6608, -1.8405, 3.729], [-1.7185, 9.2525, 3.6938], [-8.1005, 3.7067, -1.9129], [-5.1236, 3.636, -1.8514], [-3.2804, -3.6917, 7.4663], [-1.6602, -1.8235, 7.4638], [-8.2933, 1.8374, -0.0457], [-8.0129, 3.6861, 1.9247], [-5.1513, 3.6125, 1.7454], [-0.0053, 0.0054, -0.0004], [-4.9374, -5.5302, 7.469], [-4.9606, 5.5507, 7.496], [-11.349, 0.0158, 1.8817], [-8.4636, -0.0215, 1.8232], [-0.0056, 0.0049, 3.7362], [1.6267, 1.8596, 3.733], [-4.947, 5.5484, -3.7237], [-4.7785, 7.4017, -1.877], [-1.8503, 7.3959, -1.8136], [0.0037, -0.0036, 7.4559], [1.644, 1.8706, 7.4412], [-4.9457, 5.5255, -0.0414], [-4.7914, 7.3869, 1.857], [-1.8507, 7.3823, 1.8716], [0.0282, -0.0087, 11.1724], [1.6162, 1.8725, 11.1753], [-4.9572, 5.5124, 3.7297], [-4.7906, 7.4021, 5.5917], [-1.8719, 7.3798, 5.5715], [3.3093, 3.6792, 3.7347], [-1.5756, -1.9049, 11.1832], [-8.1674, 1.7956, 3.7651], [-7.9967, 3.6597, 5.5681], [-5.1063, 3.7029, 5.6799], [3.2939, 3.7184, 7.4449], [4.9977, 5.4991, 7.447], [-1.6896, 9.2356, 0.0366], [-1.506, 11.0939, 1.8778], [1.4868, 11.0917, 1.8882]]}}}, "along b": {"the hops in one period of r²SCAN's route, each in some orientation and sense": [7, 5, 2, 3, 3, 2, 5, 7], "limiting hop": {"r²SCAN": 7, "PBEsol": 7, "RPBE": 7}, "energies and rates": "the same as along a", "log10 of the defect's own diffusion coefficient at 300 °C, in cm²/s": {"r²SCAN": -22.1, "PBEsol": -21.3, "RPBE": -18.9}}, "along c": {"the hops in one period of r²SCAN's route, each in some orientation and sense": [6, 6, 4, 1, 1, 4], "limiting hop": {"r²SCAN": 6, "PBEsol": 6, "RPBE": 6}, "migration barrier, eV": {"r²SCAN": 2.02, "PBEsol": 1.91, "RPBE": 1.69, "spread": "0.33 eV, or 18% of their mean size"}, "form 1 isn't on this route, whose barrier from its own lowest form is, in eV": {"r²SCAN": 1.96, "PBEsol": 1.86, "RPBE": 1.64}, "activation energy, with its formation, eV": {"r²SCAN": 3.46, "PBEsol": 3.3, "RPBE": 2.99, "spread": "0.47 eV, or 15% of their mean size"}, "r²SCAN migration volume": 4.3, "rates": {"r²SCAN unstable mode, i THz": 4.3, "r²SCAN Vineyard prefactor from form 1, in the fixed cell, THz": 12.0, "prefactor with thermal expansion, as used, THz": 97.0, "log10 of the passages over one such saddle each way, per second, over the number of defects in the lowest form": {"100 °C": {"r²SCAN": -13.3, "PBEsol": -11.9, "RPBE": -8.8, "spread": 4.5}, "300 °C": {"r²SCAN": -3.7, "PBEsol": -2.8, "RPBE": -0.9, "spread": 2.8}, "400 °C": {"r²SCAN": -1.1, "PBEsol": -0.3, "RPBE": 1.4, "spread": 2.5}}}, "log10 of the defect's own diffusion coefficient at 300 °C, in cm²/s": {"r²SCAN": -19.3, "PBEsol": -18.5, "RPBE": -16.5}, "limiting saddle, in r²SCAN": {"moving atoms": [{"element": "Ni", "off the straight line": 0.06, "neighbours": {"Al": "1 at 2.27, 1 at 2.30, 1 at 2.31, 1 at 2.34", "Ni": "1 at 2.86"}}], "structure": {"elements, in order": "Al49Ni78", "positions": [[-3.1022, -0.0793, -0.0326], [3.2519, 5.3368, 9.304], [-3.1384, 2.1558, 1.9056], [-3.4959, 0.0107, 3.5824], [-3.2636, -2.0676, 5.6002], [-3.3092, 2.0493, 5.5722], [-6.6087, -3.7281, 3.7608], [0.0198, 1.6271, 13.053], [-6.5851, -1.6499, 5.5977], [0.0345, 3.694, -0.0109], [-0.0001, 1.6366, 1.8548], [0.0271, 5.7744, 1.8545], [-0.0194, 3.6675, 3.7106], [0.0058, 1.6172, 5.5918], [-0.0108, 5.6786, 5.4909], [0.0509, 3.6929, 7.4661], [-0.0144, 1.6353, 9.3293], [-6.475, -1.648, 1.9786], [-3.2422, -0.006, 7.4418], [-3.3003, -2.0538, 9.3104], [-3.2718, 2.0643, 9.3161], [3.2214, 7.4122, 3.7467], [3.2762, 5.3376, 5.5975], [-3.3724, 2.054, -1.8109], [-6.6376, 3.7472, -3.7702], [0.0222, 9.1383, 5.4864], [-6.6053, 5.7803, -1.8809], [-6.4221, 3.6191, 0.005], [-6.7567, 1.735, 2.0201], [-6.5607, 5.7537, 1.8667], [-9.8048, -0.0059, 0.001], [-3.279, 5.3317, 9.3125], [-9.8307, 2.0578, 1.8652], [-3.3135, 7.3914, -3.7113], [-3.2867, 5.3355, -1.8557], [-3.3239, 9.4629, -1.8369], [-3.2843, 7.3896, 0.0068], [-3.324, 5.3187, 1.852], [-3.2997, 9.4625, 1.8515], [-3.3135, 7.395, 3.712], [-3.2487, 5.3486, 5.6073], [-9.8448, 2.0609, -1.8675], [-6.6419, 3.7445, 3.7649], [-6.5504, 1.6426, 5.5889], [-6.5788, 5.7736, 5.5962], [0.047, 11.0853, -0.0034], [0.0031, 9.0376, 1.856], [-6.5642, 5.7709, -5.5983], [-6.7682, 0.0108, -0.0342], [-4.8711, 0.9467, 0.9622], [1.561, 5.6515, 7.4639], [-1.8025, -0.0069, 1.8996], [-6.5225, -0.0028, 3.7495], [-4.9362, 1.9128, 3.6884], [-4.9085, -1.9357, 3.806], [-4.7489, -0.0108, 5.5912], [-1.8585, 0.0064, 5.5178], [-3.2731, 3.7084, -3.7236], [-8.2166, -1.8461, 3.7418], [-1.6676, 1.8344, 11.2017], [-8.0844, -3.7267, 5.6174], [-5.0839, -3.7384, 5.6081], [-3.383, 3.6534, -0.003], [-1.6544, 5.5282, 0.0029], [-1.6378, 1.8755, -0.0207], [-1.4332, 3.7523, 1.8372], [1.4823, 3.6845, 1.8646], [-3.2557, 3.7247, 3.7512], [-1.6469, 5.5688, 3.6947], [-1.6493, 1.8157, 3.744], [-1.4629, 3.668, 5.6047], [1.4628, 3.6934, 5.567], [-3.2908, 3.6966, 7.4506], [-1.5727, 5.4986, 7.471], [-1.6417, 1.8574, 7.447], [-1.462, 3.6972, 9.3195], [1.4682, 3.7066, 9.3551], [-0.0121, 7.4039, -0.0093], [-4.9169, 1.8351, 7.4535], [-4.9287, -1.8393, 7.4412], [-4.7485, 0.0085, 9.2917], [-1.823, -0.0056, 9.3434], [0.0361, 7.4054, 3.719], [1.658, 9.2839, 3.7217], [1.6576, 5.5303, 3.7163], [1.7673, 7.4146, 5.6779], [4.7791, 7.4118, 5.5326], [-3.2572, -3.7172, 3.734], [-1.7059, -1.8056, 3.6967], [-1.6544, 9.2366, 3.6925], [-8.0121, 3.7137, -1.8361], [-5.1267, 3.7743, -1.957], [-3.2984, -3.694, 7.4581], [-1.6206, -1.8701, 7.4582], [-8.191, 1.9075, -0.0212], [-8.0465, 3.7495, 1.8318], [-5.1113, 3.6537, 1.9345], [-0.0086, 0.0033, -0.0002], [-4.9046, -5.5759, 7.4634], [-4.9257, 5.5656, 7.4517], [-11.3185, 0.0074, 1.8412], [-8.3694, -0.043, 1.9173], [0.0177, -0.0003, 3.7194], [1.6583, 1.8485, 3.715], [-4.9244, 5.567, -3.761], [-4.7721, 7.3871, -1.8505], [-1.8197, 7.4012, -1.8469], [-0.0257, -0.0042, 7.4573], [1.6357, 1.832, 7.4663], [-4.9483, 5.5559, -0.0084], [-4.7753, 7.4006, 1.8557], [-1.8099, 7.3911, 1.8609], [0.016, -0.0009, 11.1811], [1.6525, 1.8537, 11.1856], [-4.9254, 5.5436, 3.7487], [-4.7383, 7.3954, 5.6103], [-1.7801, 7.4124, 5.5418], [3.3, 3.7025, 3.729], [-1.672, -1.8212, 11.183], [-8.2706, 1.8365, 3.8091], [-8.0729, 3.697, 5.6322], [-5.0873, 3.7226, 5.5793], [3.2339, 3.7257, 7.4576], [4.9721, 5.4976, 7.4615], [-1.6561, 9.264, -0.0056], [-1.4907, 11.0982, 1.8243], [1.4864, 11.1012, 1.873]]}}}}, "for reference, copper's vacancy, calculated alike": {"migration barrier, eV": {"r²SCAN": 0.81, "PBEsol": 0.82, "RPBE": 0.69}, "activation energy, with its formation, eV": {"r²SCAN": 1.96, "PBEsol": 2.07, "RPBE": 1.68}}, "doubts": ["Some of these results are doubtful; see the notes after them."], "notes_on_the_results": {"doubts": ["The potential's search left paths untried or unsettled that might be lower along a and along b."]}, "run_times": ["r²SCAN relaxation of the crystal, and its stresses in each functional, in our DFT code (8 atoms): 132 s on 16 vCPUs (AMD EPYC).", "r²SCAN relaxation in our DFT code (128 atoms): 7 s on one H200.", "r²SCAN single point, with a search for lower electronic states, in our DFT code (128 atoms): 25 s on one H200.", "PBEsol single point, with a search for lower electronic states, in our DFT code (128 atoms): 14 s on one H200.", "RPBE single point, with a search for lower electronic states, in our DFT code (128 atoms): 18 s on one H200.", "r²SCAN vibrations in our DFT code, 2 runs (128 atoms): 17 to 18 s each on one H200.", "search for forms and paths on a learned potential (127 atoms): 8,646 s on 16 vCPUs (AMD EPYC).", "r²SCAN single points on proposed structures in our DFT code, 10 runs (127 atoms): 256 to 1,306 s each on 16 vCPUs (AMD EPYC, Intel Xeon).", "r²SCAN relaxation in our DFT code, 10 runs (127 atoms): 57 to 448 s each on 16 vCPUs (AMD EPYC, Intel Xeon).", "r²SCAN climbing-image elastic band in our DFT code, 7 runs (127 atoms): 344 to 1,751 s each on 16 vCPUs (AMD EPYC, Intel Xeon 6975P-C, Intel Xeon Platinum 8259CL, Intel Xeon Platinum 8488C).", "r²SCAN single point, with a search for lower electronic states, in our DFT code, 17 runs (127 atoms): 459 to 1,486 s each on 16 vCPUs (AMD EPYC, Intel Xeon, Intel Xeon 6975P-C, Intel Xeon Platinum 8375C, Intel Xeon Platinum 8488C).", "PBEsol single point, with a search for lower electronic states, in our DFT code, 17 runs (127 atoms): 163 to 609 s each on 16 vCPUs (AMD EPYC, Intel Xeon, Intel Xeon 6975P-C, Intel Xeon Platinum 8259CL, Intel Xeon Platinum 8375C, Intel Xeon Platinum 8488C).", "RPBE single point, with a search for lower electronic states, in our DFT code, 17 runs (127 atoms): 170 to 614 s each on 16 vCPUs (AMD EPYC, Intel Xeon, Intel Xeon 6975P-C, Intel Xeon Platinum 8259CL).", "r²SCAN vibrations, for some of the atoms, in our DFT code, 20 runs (127 atoms): 3,550 to 12,329 s each on 16 vCPUs (AMD EPYC, AMD EPYC 9755, Intel Xeon, Intel Xeon 6975P-C).", "r²SCAN vibrations, for some of the atoms, in our DFT code, 4 runs (127 atoms): 132 to 134 s each on one H100."]}